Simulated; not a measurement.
{"series": "Thermal ALD from Co(acac)2 and AlH3(N(CH3)3)", "what_changes": "the film or its face", "about": "These values are gathered from the members' own records, and the series may have further members that aren't given here. A pair of members is compared in the methods that have both. The methods disagree on it if two put it in opposite orders, each by more than any stated margin, and it's otherwise too close to tell if one is within that margin. Signs are counted likewise. A percentage is null where the mean size is within the margin. Agreement between methods doesn't show that they're right.", "quantities": [{"quantity": "the lowest temperature at which one dose of the precursor by itself leaves a C atom a nm² in broken ligands, in K", "methods_and_checks": ["Our own mean-field simulations of thermal ALD on one face of the film, every 25 °C from 50 to 650 °C, with rate constants from plane-wave DFT: rev-vdW-DF2's structures and vibrations, and each functional's single points. Doses are 10 Pa of the precursor for 2 s and 100 Pa of each co-reactant for 10 s. optB88-vdW is close kin to rev-vdW-DF2, and RPBE has no dispersion, which can give a molecule a false barrier to landing. The model has only the film's own surface and buries free carbon only where a quantity says so, so it can miss the decomposition that ends a real window. It assumes that by-products never return, so that an uphill cycle can run, that a dose of Si or B limits itself, and that just one layer of a compound film can react in a cycle, and mixes freely. It also assumes that H and a co-reactant's own species don't crowd the precursor's, though in DFT's layers they do. Many windows rest on that, so a note gives rev-vdW-DF2's value with shared crowding where it differs. Each cycle has its own list of steps, whose choice can change a carbon-bearing precursor's growth hundreds of times, and decide whether there is any. A full layer can jam, since a step's products need their whole size in it, which can give a false lack of growth. Growth can be very sensitive to those sizes: making one residue 7% smaller cut one cycle's a hundredfold, and giving fragments that differ only in H their own sizes, in place of one, moved some onsets by over 200 K, in several functionals alike. Growth counts as the film's where it's near its composition, the precursor doesn't go on depositing with its residues, and no one foreign solid stays favoured, with over one atom a nm² of its foreign elements on the face, through all the doses (in unlimited growth, the precursor's) of the last cycle, or of most of the last ones where they swing. One usually is after some dose, so a real film may be impure. Growth doesn't count as self-limited where a longer dose of the precursor, or of a co-reactant with Al or Zn, was found to raise the deposit steeply, to several layers. All four functionals put every checked deposition from a halide, a carbonyl or RuO4 too far uphill, by about half of its enthalpy's mean size, so a lack of growth, or etching, may be false even where they agree. This model missed our pass mark against published processes (70% of each outcome right, and temperatures within 50 K, better than guessing their median and 75% in order). So did an earlier version, whose cases guided its changes. It ran at its own doses, on flat faces, and is fitted to no case, but wasn't built blind to any. Growth counted, self-limited or not, at any temperature that the paper tried, unless one foreign solid stayed favoured. The figures are rev-vdW-DF2's. Its new cases are too few for a pass. Of 6 processes that grew the metal, it grew it in 3, but all of those are just old cases with one more dose. In 6 that grew an oxide or a nitride, it grew no metal, but nothing else either. For 7 precursors, its temperatures of decomposition were a mean 219 K from the published ones (42% of the absolute temperature; +162 K with its sign), or 120 K (23%; +40 K) if their carbon can become graphite, against 85 K for guessing their median. Many of the published ones are only upper bounds, and one is disputed. On the old cases, which are no test of the changes, it grew the metal in 19 of the 24 that did (RPBE in 4, and rev-vdW-DF2 in 2 if every adsorbate crowds every other), and wrongly in 3 of the 11 that didn't. It was off by 78 K (16%; +58 K) in 18 lowest reported temperatures of growth, against 47 K for guessing, and by 267 K (50%; +255 K) in 8 of decomposition, or 126 K (24%; +37 K) with graphite, against 86 K. Temperatures outside 50 to 650 °C count as those ends, and without graphite 9 of the 15 precursors didn't decompose below 650 °C. Most of the processes that grew the metal burn the ligands of Ru, Rh or Ir, and none confirms the model's growth from a chloride, or of a silicide or an aluminide. The model also missed our pass mark on published processes for Co, Cu, Ni, Pt, W and four nitrides, with no silicide or aluminide among them. They were listed beforehand, but the model was then changed after runs on closely related cycles, and a few weren't calculated. In rev-vdW-DF2 it grew the metal in 13 of 15 that did (7 if every adsorbate crowds every other, and 4 in RPBE), though two of those were only a Cu precursor's own decomposition. The count stayed at 13 until more of nitrogen's steps were added, which made it 14, but that came after these results had been seen, so the gain is no test. It grew the metal in just 2 of 12 more that had been set aside as poorer tests. It grew a conducting nitride in 2 of 10 that did, and only from 450 °C. Of 28 that gave an oxide, another nitride or nothing, it wrongly grew the conductor in 11 (4 with that crowding), and nothing in 14. With O₂ or O₃ as the only co-reactant, all 12 processes of Co, Cu, Ni and W really gave oxides, but it gave the metal in 7. It was off by a mean 122 K (23% of the absolute temperature; +89 K with its sign) in 11 lowest reported temperatures of growth, most of all on the nitrides, against 79 K for guessing their median. In 11 temperatures of decomposition, many only bounds and none on Cu or Ni, it was off by 264 K (51%; +264 K), or 135 K (26%; +84 K) with graphite, against 66 K. Those figures count as 650 °C the 2 that didn't grow below that, and the 7 that didn't decompose (1 with graphite)."], "members": [{"member": "Co(0001)", "note": "None up to 923 K in RPBE. Perhaps lower in rev-vdW-DF2, r²SCAN+rVV10 and optB88-vdW. With no Hubbard U, rev-vdW-DF2 forms CoO from its elements with a static energy of -1.58 eV, 32% less in size than r²SCAN+rVV10's -2.33, so it may miss an oxide. The precursor's carbon has no sink in the model's main runs, so any that stays shuts the face, and limits the growth by assumption. A lack of deposition by the precursor alone, or a window's upper end, is therefore no sign that it's stable. In the other limit, if its carbon can also become graphite with no barrier, which may be too easy, the precursor alone first goes on depositing at 150 °C in rev-vdW-DF2. Only bare C atoms and chains become graphite, so any other fragments can jam the face, and delay that by over 100 K. Each functional takes free Co(acac)2 at its own lowest spin, with 1 unpaired electron in rev-vdW-DF2, but 3 in r²SCAN+rVV10. On the face they all began from rev-vdW-DF2's spin, so one that favours another may bind it too weakly, by up to several tenths of an eV. Near or below the simulated amounts of C*, DFT's layers rebuild the face or react, so their saturation is unsure, and a real face may go on reacting.", "rev-vdW-DF2": 323.0, "r²SCAN+rVV10": 323.0, "optB88-vdW": 323.0}, {"member": "CoAl(110)", "note": "None up to 923 K in RPBE. Perhaps lower in rev-vdW-DF2, r²SCAN+rVV10 and optB88-vdW. The precursor's carbon has no sink in the model's main runs, so any that stays shuts the face, and limits the growth by assumption. A lack of deposition by the precursor alone, or a window's upper end, is therefore no sign that it's stable. In the other limit, if its carbon can also become graphite with no barrier, which may be too easy, the precursor alone first goes on depositing at 600 °C in rev-vdW-DF2. Only bare C atoms and chains become graphite, so any other fragments can jam the face, and delay that by over 100 K. Each functional takes free Co(acac)2 at its own lowest spin, with 1 unpaired electron in rev-vdW-DF2, but 3 in r²SCAN+rVV10. On the face they all began from rev-vdW-DF2's spin, so one that favours another may bind it too weakly, by up to several tenths of an eV.", "rev-vdW-DF2": 323.0, "r²SCAN+rVV10": 323.0, "optB88-vdW": 323.0}], "agreement": {"margin": 25.0, "all methods": {"on_each_member's_sign": {"agree": 2, "disagree": 0}, "on_each_pair's_order": {"agree": 0, "disagree": 0, "too_close_to_tell": 1}}, "r²SCAN+rVV10 against rev-vdW-DF2": {"on_each_member's_sign": {"agree": 2, "disagree": 0}, "on_each_pair's_order": {"agree": 0, "disagree": 0, "too_close_to_tell": 1}, "mean_difference": 0.0, "mean_absolute_difference_as_percent_of_the_mean_size": 0.0, "mean_absolute_difference_in_changes_between_members_as_percent_of_their_mean_size": null}, "optB88-vdW against rev-vdW-DF2": {"on_each_member's_sign": {"agree": 2, "disagree": 0}, "on_each_pair's_order": {"agree": 0, "disagree": 0, "too_close_to_tell": 1}, "mean_difference": 0.0, "mean_absolute_difference_as_percent_of_the_mean_size": 0.0, "mean_absolute_difference_in_changes_between_members_as_percent_of_their_mean_size": null}}}, {"quantity": "the lowest temperature at which the precursor by itself goes on depositing if its carbon can also become graphite with no barrier, in K", "methods_and_checks": ["Our own mean-field simulations of thermal ALD on one face of the film, every 25 °C from 50 to 650 °C, with rate constants from plane-wave DFT: rev-vdW-DF2's structures and vibrations, and each functional's single points. Doses are 10 Pa of the precursor for 2 s and 100 Pa of each co-reactant for 10 s. optB88-vdW is close kin to rev-vdW-DF2, and RPBE has no dispersion, which can give a molecule a false barrier to landing. The model has only the film's own surface and buries free carbon only where a quantity says so, so it can miss the decomposition that ends a real window. It assumes that by-products never return, so that an uphill cycle can run, that a dose of Si or B limits itself, and that just one layer of a compound film can react in a cycle, and mixes freely. It also assumes that H and a co-reactant's own species don't crowd the precursor's, though in DFT's layers they do. Many windows rest on that, so a note gives rev-vdW-DF2's value with shared crowding where it differs. Each cycle has its own list of steps, whose choice can change a carbon-bearing precursor's growth hundreds of times, and decide whether there is any. A full layer can jam, since a step's products need their whole size in it, which can give a false lack of growth. Growth can be very sensitive to those sizes: making one residue 7% smaller cut one cycle's a hundredfold, and giving fragments that differ only in H their own sizes, in place of one, moved some onsets by over 200 K, in several functionals alike. Growth counts as the film's where it's near its composition, the precursor doesn't go on depositing with its residues, and no one foreign solid stays favoured, with over one atom a nm² of its foreign elements on the face, through all the doses (in unlimited growth, the precursor's) of the last cycle, or of most of the last ones where they swing. One usually is after some dose, so a real film may be impure. Growth doesn't count as self-limited where a longer dose of the precursor, or of a co-reactant with Al or Zn, was found to raise the deposit steeply, to several layers. All four functionals put every checked deposition from a halide, a carbonyl or RuO4 too far uphill, by about half of its enthalpy's mean size, so a lack of growth, or etching, may be false even where they agree. This model missed our pass mark against published processes (70% of each outcome right, and temperatures within 50 K, better than guessing their median and 75% in order). So did an earlier version, whose cases guided its changes. It ran at its own doses, on flat faces, and is fitted to no case, but wasn't built blind to any. Growth counted, self-limited or not, at any temperature that the paper tried, unless one foreign solid stayed favoured. The figures are rev-vdW-DF2's. Its new cases are too few for a pass. Of 6 processes that grew the metal, it grew it in 3, but all of those are just old cases with one more dose. In 6 that grew an oxide or a nitride, it grew no metal, but nothing else either. For 7 precursors, its temperatures of decomposition were a mean 219 K from the published ones (42% of the absolute temperature; +162 K with its sign), or 120 K (23%; +40 K) if their carbon can become graphite, against 85 K for guessing their median. Many of the published ones are only upper bounds, and one is disputed. On the old cases, which are no test of the changes, it grew the metal in 19 of the 24 that did (RPBE in 4, and rev-vdW-DF2 in 2 if every adsorbate crowds every other), and wrongly in 3 of the 11 that didn't. It was off by 78 K (16%; +58 K) in 18 lowest reported temperatures of growth, against 47 K for guessing, and by 267 K (50%; +255 K) in 8 of decomposition, or 126 K (24%; +37 K) with graphite, against 86 K. Temperatures outside 50 to 650 °C count as those ends, and without graphite 9 of the 15 precursors didn't decompose below 650 °C. Most of the processes that grew the metal burn the ligands of Ru, Rh or Ir, and none confirms the model's growth from a chloride, or of a silicide or an aluminide. The model also missed our pass mark on published processes for Co, Cu, Ni, Pt, W and four nitrides, with no silicide or aluminide among them. They were listed beforehand, but the model was then changed after runs on closely related cycles, and a few weren't calculated. In rev-vdW-DF2 it grew the metal in 13 of 15 that did (7 if every adsorbate crowds every other, and 4 in RPBE), though two of those were only a Cu precursor's own decomposition. The count stayed at 13 until more of nitrogen's steps were added, which made it 14, but that came after these results had been seen, so the gain is no test. It grew the metal in just 2 of 12 more that had been set aside as poorer tests. It grew a conducting nitride in 2 of 10 that did, and only from 450 °C. Of 28 that gave an oxide, another nitride or nothing, it wrongly grew the conductor in 11 (4 with that crowding), and nothing in 14. With O₂ or O₃ as the only co-reactant, all 12 processes of Co, Cu, Ni and W really gave oxides, but it gave the metal in 7. It was off by a mean 122 K (23% of the absolute temperature; +89 K with its sign) in 11 lowest reported temperatures of growth, most of all on the nitrides, against 79 K for guessing their median. In 11 temperatures of decomposition, many only bounds and none on Cu or Ni, it was off by 264 K (51%; +264 K), or 135 K (26%; +84 K) with graphite, against 66 K. Those figures count as 650 °C the 2 that didn't grow below that, and the 7 that didn't decompose (1 with graphite)."], "members": [{"member": "Co(0001)", "note": "No temperature can be given in RPBE. With no Hubbard U, rev-vdW-DF2 forms CoO from its elements with a static energy of -1.58 eV, 32% less in size than r²SCAN+rVV10's -2.33, so it may miss an oxide. The precursor's carbon has no sink in the model's main runs, so any that stays shuts the face, and limits the growth by assumption. A lack of deposition by the precursor alone, or a window's upper end, is therefore no sign that it's stable. In the other limit, if its carbon can also become graphite with no barrier, which may be too easy, the precursor alone first goes on depositing at 150 °C in rev-vdW-DF2. Only bare C atoms and chains become graphite, so any other fragments can jam the face, and delay that by over 100 K. Each functional takes free Co(acac)2 at its own lowest spin, with 1 unpaired electron in rev-vdW-DF2, but 3 in r²SCAN+rVV10. On the face they all began from rev-vdW-DF2's spin, so one that favours another may bind it too weakly, by up to several tenths of an eV. Near or below the simulated amounts of C*, DFT's layers rebuild the face or react, so their saturation is unsure, and a real face may go on reacting.", "rev-vdW-DF2": 423.0, "r²SCAN+rVV10": 473.0, "optB88-vdW": 423.0}, {"member": "CoAl(110)", "note": "No temperature can be given in r²SCAN+rVV10 and RPBE. The precursor's carbon has no sink in the model's main runs, so any that stays shuts the face, and limits the growth by assumption. A lack of deposition by the precursor alone, or a window's upper end, is therefore no sign that it's stable. In the other limit, if its carbon can also become graphite with no barrier, which may be too easy, the precursor alone first goes on depositing at 600 °C in rev-vdW-DF2. Only bare C atoms and chains become graphite, so any other fragments can jam the face, and delay that by over 100 K. Each functional takes free Co(acac)2 at its own lowest spin, with 1 unpaired electron in rev-vdW-DF2, but 3 in r²SCAN+rVV10. On the face they all began from rev-vdW-DF2's spin, so one that favours another may bind it too weakly, by up to several tenths of an eV.", "rev-vdW-DF2": 873.0, "optB88-vdW": 923.0}], "agreement": {"margin": 25.0, "all methods": {"on_each_member's_sign": {"agree": 2, "disagree": 0}, "on_each_pair's_order": {"agree": 1, "disagree": 0}}, "optB88-vdW against rev-vdW-DF2": {"on_each_member's_sign": {"agree": 2, "disagree": 0}, "on_each_pair's_order": {"agree": 1, "disagree": 0}, "mean_difference": 25.0, "mean_absolute_difference_as_percent_of_the_mean_size": 3.9, "mean_absolute_difference_in_changes_between_members_as_percent_of_their_mean_size": 11.1}}}, {"quantity": "the width of the film's window of self-limited growth up to 400 °C, in K (25 for each temperature in it)", "methods_and_checks": ["Our own mean-field simulations of thermal ALD on one face of the film, every 25 °C from 50 to 650 °C, with rate constants from plane-wave DFT: rev-vdW-DF2's structures and vibrations, and each functional's single points. Doses are 10 Pa of the precursor for 2 s and 100 Pa of each co-reactant for 10 s. optB88-vdW is close kin to rev-vdW-DF2, and RPBE has no dispersion, which can give a molecule a false barrier to landing. The model has only the film's own surface and buries free carbon only where a quantity says so, so it can miss the decomposition that ends a real window. It assumes that by-products never return, so that an uphill cycle can run, that a dose of Si or B limits itself, and that just one layer of a compound film can react in a cycle, and mixes freely. It also assumes that H and a co-reactant's own species don't crowd the precursor's, though in DFT's layers they do. Many windows rest on that, so a note gives rev-vdW-DF2's value with shared crowding where it differs. Each cycle has its own list of steps, whose choice can change a carbon-bearing precursor's growth hundreds of times, and decide whether there is any. A full layer can jam, since a step's products need their whole size in it, which can give a false lack of growth. Growth can be very sensitive to those sizes: making one residue 7% smaller cut one cycle's a hundredfold, and giving fragments that differ only in H their own sizes, in place of one, moved some onsets by over 200 K, in several functionals alike. Growth counts as the film's where it's near its composition, the precursor doesn't go on depositing with its residues, and no one foreign solid stays favoured, with over one atom a nm² of its foreign elements on the face, through all the doses (in unlimited growth, the precursor's) of the last cycle, or of most of the last ones where they swing. One usually is after some dose, so a real film may be impure. Growth doesn't count as self-limited where a longer dose of the precursor, or of a co-reactant with Al or Zn, was found to raise the deposit steeply, to several layers. All four functionals put every checked deposition from a halide, a carbonyl or RuO4 too far uphill, by about half of its enthalpy's mean size, so a lack of growth, or etching, may be false even where they agree. This model missed our pass mark against published processes (70% of each outcome right, and temperatures within 50 K, better than guessing their median and 75% in order). So did an earlier version, whose cases guided its changes. It ran at its own doses, on flat faces, and is fitted to no case, but wasn't built blind to any. Growth counted, self-limited or not, at any temperature that the paper tried, unless one foreign solid stayed favoured. The figures are rev-vdW-DF2's. Its new cases are too few for a pass. Of 6 processes that grew the metal, it grew it in 3, but all of those are just old cases with one more dose. In 6 that grew an oxide or a nitride, it grew no metal, but nothing else either. For 7 precursors, its temperatures of decomposition were a mean 219 K from the published ones (42% of the absolute temperature; +162 K with its sign), or 120 K (23%; +40 K) if their carbon can become graphite, against 85 K for guessing their median. Many of the published ones are only upper bounds, and one is disputed. On the old cases, which are no test of the changes, it grew the metal in 19 of the 24 that did (RPBE in 4, and rev-vdW-DF2 in 2 if every adsorbate crowds every other), and wrongly in 3 of the 11 that didn't. It was off by 78 K (16%; +58 K) in 18 lowest reported temperatures of growth, against 47 K for guessing, and by 267 K (50%; +255 K) in 8 of decomposition, or 126 K (24%; +37 K) with graphite, against 86 K. Temperatures outside 50 to 650 °C count as those ends, and without graphite 9 of the 15 precursors didn't decompose below 650 °C. Most of the processes that grew the metal burn the ligands of Ru, Rh or Ir, and none confirms the model's growth from a chloride, or of a silicide or an aluminide. The model also missed our pass mark on published processes for Co, Cu, Ni, Pt, W and four nitrides, with no silicide or aluminide among them. They were listed beforehand, but the model was then changed after runs on closely related cycles, and a few weren't calculated. In rev-vdW-DF2 it grew the metal in 13 of 15 that did (7 if every adsorbate crowds every other, and 4 in RPBE), though two of those were only a Cu precursor's own decomposition. The count stayed at 13 until more of nitrogen's steps were added, which made it 14, but that came after these results had been seen, so the gain is no test. It grew the metal in just 2 of 12 more that had been set aside as poorer tests. It grew a conducting nitride in 2 of 10 that did, and only from 450 °C. Of 28 that gave an oxide, another nitride or nothing, it wrongly grew the conductor in 11 (4 with that crowding), and nothing in 14. With O₂ or O₃ as the only co-reactant, all 12 processes of Co, Cu, Ni and W really gave oxides, but it gave the metal in 7. It was off by a mean 122 K (23% of the absolute temperature; +89 K with its sign) in 11 lowest reported temperatures of growth, most of all on the nitrides, against 79 K for guessing their median. In 11 temperatures of decomposition, many only bounds and none on Cu or Ni, it was off by 264 K (51%; +264 K), or 135 K (26%; +84 K) with graphite, against 66 K. Those figures count as 650 °C the 2 that didn't grow below that, and the 7 that didn't decompose (1 with graphite)."], "members": [{"member": "Co(0001)", "note": "With no Hubbard U, rev-vdW-DF2 forms CoO from its elements with a static energy of -1.58 eV, 32% less in size than r²SCAN+rVV10's -2.33, so it may miss an oxide. The precursor's carbon has no sink in the model's main runs, so any that stays shuts the face, and limits the growth by assumption. A lack of deposition by the precursor alone, or a window's upper end, is therefore no sign that it's stable. In the other limit, if its carbon can also become graphite with no barrier, which may be too easy, the precursor alone first goes on depositing at 150 °C in rev-vdW-DF2. Only bare C atoms and chains become graphite, so any other fragments can jam the face, and delay that by over 100 K. Each functional takes free Co(acac)2 at its own lowest spin, with 1 unpaired electron in rev-vdW-DF2, but 3 in r²SCAN+rVV10. On the face they all began from rev-vdW-DF2's spin, so one that favours another may bind it too weakly, by up to several tenths of an eV. Near or below the simulated amounts of C*, DFT's layers rebuild the face or react, so their saturation is unsure, and a real face may go on reacting.", "rev-vdW-DF2": 0.0, "r²SCAN+rVV10": 0.0, "optB88-vdW": 0.0, "RPBE": 0.0}, {"member": "CoAl(110)", "note": "The precursor's carbon has no sink in the model's main runs, so any that stays shuts the face, and limits the growth by assumption. A lack of deposition by the precursor alone, or a window's upper end, is therefore no sign that it's stable. In the other limit, if its carbon can also become graphite with no barrier, which may be too easy, the precursor alone first goes on depositing at 600 °C in rev-vdW-DF2. Only bare C atoms and chains become graphite, so any other fragments can jam the face, and delay that by over 100 K. Each functional takes free Co(acac)2 at its own lowest spin, with 1 unpaired electron in rev-vdW-DF2, but 3 in r²SCAN+rVV10. On the face they all began from rev-vdW-DF2's spin, so one that favours another may bind it too weakly, by up to several tenths of an eV.", "rev-vdW-DF2": 0.0, "r²SCAN+rVV10": 0.0, "optB88-vdW": 0.0, "RPBE": 0.0}], "agreement": {"margin": 25.0, "all methods but RPBE": {"on_each_member's_sign": {"agree": 0, "disagree": 0, "too_close_to_tell": 2}, "on_each_pair's_order": {"agree": 0, "disagree": 0, "too_close_to_tell": 1}}, "all methods": {"on_each_member's_sign": {"agree": 0, "disagree": 0, "too_close_to_tell": 2}, "on_each_pair's_order": {"agree": 0, "disagree": 0, "too_close_to_tell": 1}}, "r²SCAN+rVV10 against rev-vdW-DF2": {"on_each_member's_sign": {"agree": 0, "disagree": 0, "too_close_to_tell": 2}, "on_each_pair's_order": {"agree": 0, "disagree": 0, "too_close_to_tell": 1}, "mean_difference": 0.0, "mean_absolute_difference_as_percent_of_the_mean_size": null, "mean_absolute_difference_in_changes_between_members_as_percent_of_their_mean_size": null}, "optB88-vdW against rev-vdW-DF2": {"on_each_member's_sign": {"agree": 0, "disagree": 0, "too_close_to_tell": 2}, "on_each_pair's_order": {"agree": 0, "disagree": 0, "too_close_to_tell": 1}, "mean_difference": 0.0, "mean_absolute_difference_as_percent_of_the_mean_size": null, "mean_absolute_difference_in_changes_between_members_as_percent_of_their_mean_size": null}, "RPBE against rev-vdW-DF2": {"on_each_member's_sign": {"agree": 0, "disagree": 0, "too_close_to_tell": 2}, "on_each_pair's_order": {"agree": 0, "disagree": 0, "too_close_to_tell": 1}, "mean_difference": 0.0, "mean_absolute_difference_as_percent_of_the_mean_size": null, "mean_absolute_difference_in_changes_between_members_as_percent_of_their_mean_size": null}}}]}